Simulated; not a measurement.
{"formula": "Bi6MgO8(SO4)2", "space_group": "C2", "property": "orbital make-up of the electronic states", "method": {"name": "r²SCAN, with Löwdin's projections of the states", "program": "our DFT code", "known_error": "In our tests on 61 crystals, our DFT code and VASP agreed within 0.05 eV on a centre and 1 point on a share nine times in ten, but another choice of orbitals often changes a share by 10 to 60% of itself, and typically moves a centre by 0.1 eV, or by 0.3 for an early metal's d and 0.7 for a metal's p."}, "notes": ["Our DFT code projects the states on free atoms' orbitals, made orthogonal by Löwdin's method, and our own script averages over energy, so counts and shares are approximate.", "A shell's centre is the mean energy of the middle 80% of its filled states, over all its element's atoms, and its marks are the means around their 10% and 90% points. Its count includes its share of the bonds, so a formally empty shell has one too.", "What a shell has below the lowest energy that is counted, as in the 2s bands of N, O and F, is left out, so its count can be short.", "Energies are from the valence-band top, and states are counted down to −12 eV, or −17 for Bi 6s. A shell may have gaps between its marks, so its centre is a mean and needn't be a level. Weight in a distant band can pull a mark far out, and the centre too.", "The shares of the highest filled and the lowest empty state are means over any states that are degenerate with them. Those within 0.3 eV can differ, since a flatter band nearby can outweigh that state.", "The rest of the states lies in shells that aren't named, such as most elements' outer s, or in no orbital, as between the atoms. Most metals' empty p shells aren't projected on, so their neighbours' counts and shares take in part of that weight.", "These states are calculated without spin–orbit coupling, which would split Bi 6p.", "The remaining notes are on the crystal's structure and ground state.", "With spin–orbit coupling a gap in r²SCAN is usually too narrow, so it needn't be nearer the real one than the gap without."], "structure": {"cell": {"a": 15.557, "b": 5.543, "c": 11.347, "beta": 131.85}, "sites": [["Bi", "4c", 0.0221, 0, 0.6947], ["Bi", "4c", 0.1535, 0.5054, 0.6457], ["Bi", "4c", 0.1608, 0.5787, 0.9906], ["Mg", "2a", 0, 0.9898, 0], ["S", "4c", 0.142, 0.4674, 0.2733], ["O", "2b", 0, 0.2774, 0.5], ["O", "2b", 0, 0.7558, 0.5], ["O", "4c", 0.0696, 0.4965, 0.3145], ["O", "4c", 0.093, 0.9313, 0.9436], ["O", "4c", 0.1061, 0.2437, 0.1776], ["O", "4c", 0.1192, 0.6775, 0.1723], ["O", "4c", 0.1622, 0.7286, 0.8111], ["O", "4c", 0.1729, 0.2339, 0.8141], ["O", "4c", 0.2348, 0.9551, 0.5871]], "relaxed_in": "r²SCAN", "starting_structure": "a guess, made by putting other elements into another crystal's structure, and relaxing or resizing it with learned potentials"}, "values": {"filled_shells": {"Bi 6s": {"electrons_per_atom": 1.7, "centre_eV": -7.93, "lower_mark_eV": -9.9, "upper_mark_eV": -1.0}, "Bi 6p": {"electrons_per_atom": 1.3, "centre_eV": -3.17, "lower_mark_eV": -5.3, "upper_mark_eV": -0.9}, "S 3p": {"electrons_per_atom": 1.2, "centre_eV": -6.7, "lower_mark_eV": -7.3, "upper_mark_eV": -4.5}, "O 2p": {"electrons_per_atom": 5.0, "centre_eV": -2.78, "lower_mark_eV": -6.9, "upper_mark_eV": -0.8}}, "shares_within_0.3_eV_of_the_valence_band_top_percent": {"O 2p": 78, "Bi 6s": 13, "Bi 6p": 7, "the rest": 2}, "shares_within_0.3_eV_of_the_conduction_band_bottom_percent": {"Bi 6p": 71, "O 2p": 10, "Bi 6s": 2, "the rest": 17}, "shares_of_the_highest_filled_state_percent": {"O 2p": 79, "Bi 6s": 13, "Bi 6p": 6, "the rest": 2}, "shares_of_the_lowest_empty_state_percent": {"Bi 6p": 72, "O 2p": 9, "the rest": 20}}, "ground_state": {"method": "r²SCAN", "program": "our DFT code", "energy_above_hull_meV_per_atom": 0, "magnetic_order": "none"}, "notes_on_the_results": {"notes": ["The remaining notes are on the crystal's structure and ground state.", "Without spin–orbit coupling, a wide gap in r²SCAN of an oxide of Bi is typically within about 10% of the measured edge of absorption."]}, "run_times": {"this_property": ["Our DFT code, r²SCAN single point with density of states (25 atoms, 5×5×5 k-mesh, 11×11×11 k-mesh for the density of states): 3.5 min on 16 vCPUs (AMD EPYC)."]}}